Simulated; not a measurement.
{"material": "R3m ZrCl₂(0001) on P-4m2 HgCdTe₂(100) [zincblende (110)]", "family": "junctions of semiconductors and insulators", "design": {"substrate": "HgCdTe2", "film": "ZrCl2", "fit": 1}, "method": "One abrupt interface between two stoichiometric slabs in vacuum, at 0 K, with the film strained to the substrate. Indices are on the axes of each space group's standard setting. Each crystal was relaxed beforehand in r²SCAN+rVV10 in VASP. The learned potential PET-MAD ranked its faces and endings, and with D3 chose the arrangement, and but for magnetic metals and some other magnets set the film's thinning and inner displacements and each slab's far face, which DFT holds as they are. r²SCAN+rVV10 in our DFT code (PAW, 480 eV, dipole correction) relaxed up to 6 Å on each side of the interface, and the same atoms of each slab alone, for up to three pairs of endings. The values are those of the pair with the highest work of separation less the cost of its two cuts, which is the potential's less what the bare slabs gain in DFT. Band edges are those of the unstrained bulk crystals in HSE06, plus any spin–orbit shift from r²SCAN in VASP, lined up by the atoms' potentials in each slab's middle, and followed to the interface along any field there.", "check_against_measurements": {"summary": "The valence offsets were compared with published measurements on 103 pairs, whatever face was measured, and the conduction offsets on 40, many of them derived from measured gaps. They were 0.91 and 0.93 eV off (root mean square). Half of the valence offsets were within 0.38 eV, but 19 missed by over 1 eV, and the worst by 3.9 eV. Sorted afterwards, those with a face that is said to be made neutral by a partly filled plane, or with a warning of a field, did no better than predicting no change, and those with a gap of over 6 eV were about 1.2 eV off. The work and the dipole are unchecked. About a fifth of the library was added after this comparison: most of its magnets, ordered alloys and semimetals, every crystal of over 24 atoms, and those with Pr, Nd or a noble gas.", "properties": {"valence offset": {"bar": "missed, with a mean error in a change of 0.92 eV, against a bar of 0.35 and 1.76 for predicting no change", "least_change_taken_as_resolved": "0.95 eV"}, "conduction offset": {"bar": "missed, with a mean error in a change of 0.70 eV, against a bar of 0.35 and 1.42 for predicting no change", "least_change_taken_as_resolved": "0.95 eV"}}}, "known_limit": "Our DFT code often warns that a k-mesh, which is shifted off Γ, lacks the crystal's symmetry. For 107 bulk crystals with that warning, the HSE06 gaps were within 0.1 eV of VASP's. Its effect on the slabs is untested.", "warnings": ["Spin–orbit coupling may close or invert HgCdTe₂'s gap, which these edges don't allow for, so they may be out by a few tenths of an eV.", "Under this face, HgCdTe₂'s ordered cell has planes with unlike shares of Hg and Cd, where a random alloy's are alike. So its bare levels and the values belong to this ordering and ending, and needn't be the alloy's.", "HgCdTe₂ is a small ordered cell, which stands for a crystal whose mixed atoms are usually disordered. Its gap and band edges may differ from a random one's by a few tenths of an eV.", "Nothing tests how far the two crystals would react in time, or whether this interface could be grown. Other faces, endings or oxygen contents can give very different values."], "caution": "Some of these results are doubtful; see the notes after them.", "substrate": {"formula": "HgCdTe2", "space_group": "P-4m2", "lattice_lengths_A": [4.609, 4.609, 6.555], "face": "(100)", "cells_in_the_ending": 1, "outer_planes_before_relaxing": "HgTe, CdTe at 2.3 Å", "on_the_relaxed_bare_face": "each element's outermost atom lies at a depth of 0.0 Å for Te, 0.8 Å for Hg and 2.4 Å for Cd", "hse06_gap_eV": 0.43, "r2scan_rvv10_gap_without_spin_orbit_coupling_eV": 0.29, "spin_orbit_coupling_included": true, "bare_ionisation_energy_eV": 5.21, "bare_electron_affinity_eV": 4.77}, "film": {"formula": "ZrCl2", "space_group": "R3m", "lattice_lengths_A": [3.389, 3.389, 19.423], "face": "(0001)", "cells_in_the_ending": 1, "outer_planes_before_relaxing": "Cl, Zr at 1.7 Å", "on_the_relaxed_bare_face": "each element's outermost atom lies at a depth of 0.0 Å for Cl and 1.7 Å for Zr", "note": "The lattice lengths are the unstrained crystal's, and the bare levels the strained film's.", "hse06_gap_eV": 1.37, "r2scan_rvv10_gap_without_spin_orbit_coupling_eV": 1.02, "spin_orbit_coupling_included": true, "bare_ionisation_energy_eV": 4.37, "bare_electron_affinity_eV": 3.0}, "fit": "12 cells of ZrCl₂(0001) on 4 of HgCdTe₂(100), with [1-210] along [001], in 120.8 Å² and 224 atoms; the film is strained by +4.7% and −3.3% in the plane and −0.1% along its normal", "values": {"valence_offset_eV": 0.7, "conduction_offset_eV": 1.63, "work_of_separation_J_per_m2": 0.16, "shortest_distance_across_A": 3.52, "interface_dipole_eV": -0.14, "alignment": "a broken gap (type III), with the lower conduction edge in HgCdTe₂ and the higher valence edge in ZrCl₂"}, "standard_errors": {"valence_offset_eV": 0.21, "conduction_offset_eV": 0.21, "interface_dipole_eV": 0.2, "shortest_distance_across_A": 0.01}, "definitions": {"valence_offset_eV": "The film's valence edge less the substrate's.", "conduction_offset_eV": "The film's conduction edge less the substrate's.", "work_of_separation_J_per_m2": "The energy to part the interface into two relaxed slabs, with the film still strained.", "shortest_distance_across_A": "The shortest distance between an atom of the substrate and one of the film.", "interface_dipole_eV": "How far joining raises the film's levels against the substrate's, from where a common vacuum level puts them.", "standard_errors": "Rough allowances for tied endings, a field in a slab, charge in r²SCAN's bands or a semimetal's gap on the k-mesh. They aren't statistical, and leave out the method's own error."}, "search": ["the learned potential PET-MAD, with D3's dispersion, relaxed 32 placings of 2 pairs of endings, and has a work of separation of 0.16 J/m² for this one", "HgCdTe₂ ends, before relaxing and in one cell of its face, in HgTe, CdTe at 2.3 Å", "ZrCl₂ ends, before relaxing and in one cell of its face, in Cl, Zr at 1.7 Å", "HgCdTe₂'s indices are on its ordered cell's axes, and its (100) is the (110) face of its parent zincblende"], "other_endings": ["in the same DFT with HgCdTe₂ ending in CdTe, HgTe at 2.3 Å, which ranks 0.00 J/m² behind: valence offset +0.60 eV, conduction offset +1.53 eV, dipole −0.13 eV and work of separation 0.16 J/m², with a bare ionisation energy of 5.10 eV for HgCdTe₂ and Cl–Te nearest across (its joined cell's furthest atom, of Cd, moved 0.73 Å; less sure, for charge in r²SCAN's own bands)", "another pair of endings ties with the first, in this ranking or in the potential's alone, so its values could have come first"], "bonding": "shortest distance across 3.52 Å (Cl–Te, the film's atom first); contacts within 1.17 times their covalent radii and 0.7 Å of both atoms' shortest: none", "structure": {"cell_A": [[0.0, 6.555, 0.0], [-18.436, 0.0, 0.0], [0.0, 0.0, 60.48]], "symbols": "Cd Te Hg Te Cd Te Hg Te Cd Te Hg Te Cd Te Hg Te Cd Te Hg Te Cd Te Hg Te Cd Te Hg Te Cd Te Hg Te Cd Te Hg Te Cd Te Hg Te Cd Te Hg Te Cd Te Hg Te Cd Te Hg Te Cd Te Hg Te Cd Te Hg Te Cd Te Hg Te Cd Te Hg Te Cd Te Hg Te Cd Te Hg Te Cd Te Hg Te Cl Zr Cl Cl Zr Cl Cl Zr Cl Cl Zr Cl Cl Zr Cl Cl Zr Cl Cl Zr Cl Cl Zr Cl Cl Zr Cl Cl Zr Cl Cl Zr Cl Cl Zr Cl Cl Zr Cl Cl Zr Cl Cl Zr Cl Cl Zr Cl Cl Zr Cl Cl Zr Cl Cl Zr Cl Cl Zr Cl Cl Zr Cl Cl Zr Cl Cl Zr Cl Cl Zr Cl Cl Zr Cl Cl Zr Cl Cl Zr Cl Cl Zr Cl Cl Zr Cl Cl Zr Cl Cl Zr Cl Cl Zr Cl Cl Zr Cl Cl Zr Cl Cl Zr Cl Cl Zr Cl Cl Zr Cl Cl Zr Cl Cl Zr Cl Cl Zr Cl Cl Zr Cl Cl Zr Cl Cl Zr Cl Cl Zr Cl Cl Zr Cl Cl Zr Cl Cl Zr Cl Cl Zr Cl", "substrate_atoms": 80, "positions_from_the_learned_potential_A": [[-11.52, 2.85, 7.39], [-13.82, 1.51, 6.57], [-13.82, 0.12, 8.99], [-11.52, 4.98, 9.16], [-11.52, 3.28, 11.42], [-13.83, 1.65, 11.42], [-13.83, 0.0, 13.72], [-11.52, 4.91, 13.72], [-11.52, 3.28, 16.02], [-13.83, 1.65, 16.02], [-13.83, 0.0, 18.33], [-11.52, 4.91, 18.33], [-11.52, 3.28, 20.63], [-13.83, 1.65, 20.63], [-13.83, 0.0, 22.94], [-11.52, 4.91, 22.94], [-11.51, 3.33, 25.28], [-13.84, 1.71, 25.21], [-13.82, 6.11, 26.94], [-11.52, 4.77, 27.69], [-6.91, 2.85, 7.39], [-9.21, 1.51, 6.57], [-9.22, 0.12, 8.99], [-6.91, 4.98, 9.16], [-6.91, 3.28, 11.42], [-9.22, 1.65, 11.42], [-9.22, 0.0, 13.72], [-6.91, 4.91, 13.72], [-6.91, 3.28, 16.02], [-9.22, 1.65, 16.02], [-9.22, 0.0, 18.33], [-6.91, 4.91, 18.33], [-6.91, 3.28, 20.63], [-9.22, 1.65, 20.63], [-9.22, 0.0, 22.94], [-6.91, 4.91, 22.94], [-6.91, 3.38, 25.33], [-9.2, 1.7, 25.22], [-9.2, 6.1, 26.96], [-6.9, 4.79, 27.78], [-2.3, 2.85, 7.39], [-4.61, 1.51, 6.57], [-4.61, 0.12, 8.99], [-2.3, 4.98, 9.16], [-2.3, 3.28, 11.42], [-4.61, 1.65, 11.42], [-4.61, 0.0, 13.72], [-2.3, 4.91, 13.72], [-2.3, 3.28, 16.02], [-4.61, 1.65, 16.02], [-4.61, 0.0, 18.33], [-2.3, 4.91, 18.33], [-2.3, 3.28, 20.63], [-4.61, 1.65, 20.63], [-4.61, 0.0, 22.94], [-2.3, 4.91, 22.94], [-2.3, 3.36, 25.32], [-4.61, 1.72, 25.21], [-4.61, 6.13, 26.97], [-2.3, 4.8, 27.74], [-16.13, 2.85, 7.39], [-18.43, 1.51, 6.57], [-18.43, 0.12, 8.99], [-16.13, 4.98, 9.16], [-16.13, 3.28, 11.42], [0.0, 1.65, 11.42], [0.0, 0.0, 13.72], [-16.13, 4.91, 13.72], [-16.13, 3.28, 16.02], [0.0, 1.65, 16.02], [0.0, 0.0, 18.33], [-16.13, 4.91, 18.33], [-16.13, 3.28, 20.63], [0.0, 1.65, 20.63], [0.0, 0.0, 22.94], [-16.13, 4.91, 22.94], [-16.14, 3.37, 25.32], [-18.43, 1.7, 25.22], [-18.41, 6.11, 26.97], [-16.11, 4.78, 27.76], [-8.33, 6.38, 53.91], [-10.35, 6.39, 52.2], [-8.33, 6.39, 50.49], [-10.32, 6.39, 47.47], [-9.26, 1.47, 45.76], [-7.25, 1.47, 44.05], [-9.29, 1.47, 41.0], [-8.23, 6.39, 39.3], [-9.3, 1.47, 37.59], [-8.21, 6.4, 34.57], [-10.23, 6.41, 32.87], [-8.23, 6.4, 31.14], [-11.41, 1.47, 53.91], [-13.42, 1.47, 52.2], [-11.41, 1.47, 50.49], [-13.39, 1.47, 47.47], [-12.33, 3.11, 45.76], [-10.32, 3.11, 44.05], [-12.37, 3.11, 41.0], [-11.31, 1.47, 39.3], [-12.37, 3.11, 37.59], [-11.3, 1.48, 34.57], [-13.31, 1.49, 32.85], [-11.29, 1.49, 31.15], [-8.33, 3.11, 53.91], [-10.35, 3.11, 52.2], [-8.33, 3.11, 50.49], [-10.32, 3.11, 47.47], [-9.26, 4.75, 45.76], [-7.25, 4.75, 44.05], [-9.29, 4.75, 41.0], [-8.23, 3.11, 39.3], [-9.3, 4.75, 37.59], [-8.21, 3.12, 34.57], [-10.22, 3.12, 32.87], [-8.23, 3.12, 31.14], [-11.41, 4.75, 53.91], [-13.42, 4.75, 52.2], [-11.41, 4.75, 50.49], [-13.39, 4.75, 47.47], [-12.33, 6.39, 45.76], [-10.32, 6.39, 44.05], [-12.37, 6.39, 41.0], [-11.31, 4.75, 39.3], [-12.37, 6.39, 37.59], [-11.29, 4.76, 34.58], [-13.31, 4.76, 32.86], [-11.29, 4.76, 31.19], [-14.48, 6.38, 53.91], [-16.49, 6.39, 52.2], [-14.48, 6.39, 50.49], [-16.46, 6.39, 47.47], [-15.4, 1.47, 45.76], [-13.39, 1.47, 44.05], [-15.44, 1.47, 41.0], [-14.38, 6.39, 39.3], [-15.44, 1.47, 37.59], [-14.37, 6.4, 34.57], [-16.37, 6.4, 32.85], [-14.36, 6.4, 31.14], [-17.55, 1.47, 53.91], [-1.13, 1.47, 52.2], [-17.55, 1.47, 50.49], [-1.1, 1.47, 47.47], [-0.04, 3.11, 45.76], [-16.46, 3.11, 44.05], [-0.08, 3.11, 41.0], [-17.45, 1.47, 39.3], [-0.08, 3.11, 37.59], [-17.43, 1.48, 34.57], [-1.01, 1.49, 32.86], [-17.44, 1.48, 31.13], [-14.48, 3.11, 53.91], [-16.49, 3.11, 52.2], [-14.48, 3.11, 50.49], [-16.46, 3.11, 47.47], [-15.4, 4.75, 45.76], [-13.39, 4.75, 44.05], [-15.44, 4.75, 41.0], [-14.38, 3.11, 39.3], [-15.44, 4.75, 37.59], [-14.37, 3.12, 34.57], [-16.37, 3.12, 32.85], [-14.36, 3.13, 31.14], [-17.55, 4.75, 53.91], [-1.13, 4.75, 52.2], [-17.55, 4.75, 50.49], [-1.1, 4.75, 47.47], [-0.04, 6.39, 45.76], [-16.46, 6.39, 44.05], [-0.08, 6.39, 41.0], [-17.45, 4.75, 39.3], [-0.08, 6.39, 37.59], [-17.44, 4.76, 34.57], [-1.02, 4.76, 32.87], [-17.45, 4.76, 31.16], [-2.19, 6.38, 53.91], [-4.2, 6.39, 52.2], [-2.19, 6.39, 50.49], [-4.17, 6.39, 47.47], [-3.11, 1.47, 45.76], [-1.1, 1.47, 44.05], [-3.15, 1.47, 41.0], [-2.09, 6.39, 39.3], [-3.15, 1.47, 37.59], [-2.08, 6.4, 34.57], [-4.08, 6.4, 32.85], [-2.07, 6.4, 31.16], [-5.26, 1.47, 53.91], [-7.27, 1.47, 52.2], [-5.26, 1.47, 50.49], [-7.24, 1.47, 47.47], [-6.19, 3.11, 45.76], [-4.17, 3.11, 44.05], [-6.22, 3.11, 41.0], [-5.16, 1.47, 39.3], [-6.22, 3.11, 37.59], [-5.15, 1.48, 34.56], [-7.16, 1.49, 32.85], [-5.14, 1.48, 31.13], [-2.19, 3.11, 53.91], [-4.2, 3.11, 52.2], [-2.19, 3.11, 50.49], [-4.17, 3.11, 47.47], [-3.11, 4.75, 45.76], [-1.1, 4.75, 44.05], [-3.15, 4.75, 41.0], [-2.09, 3.11, 39.3], [-3.15, 4.75, 37.59], [-2.08, 3.12, 34.57], [-4.08, 3.12, 32.85], [-2.07, 3.12, 31.16], [-5.26, 4.75, 53.91], [-7.27, 4.75, 52.2], [-5.26, 4.75, 50.49], [-7.24, 4.75, 47.47], [-6.19, 6.39, 45.76], [-4.17, 6.39, 44.05], [-6.22, 6.39, 41.0], [-5.16, 4.75, 39.3], [-6.22, 6.39, 37.59], [-5.15, 4.76, 34.56], [-7.16, 4.76, 32.85], [-5.14, 4.76, 31.15]], "relaxed_positions_A": [[-11.52, 2.85, 7.39], [-13.82, 1.51, 6.57], [-13.82, 0.12, 8.99], [-11.52, 4.98, 9.16], [-11.52, 3.28, 11.42], [-13.83, 1.65, 11.42], [-13.83, 0.0, 13.72], [-11.52, 4.91, 13.72], [-11.52, 3.28, 16.02], [-13.83, 1.65, 16.02], [-13.83, 0.0, 18.33], [-11.52, 4.91, 18.33], [-11.52, 3.28, 20.63], [-13.83, 1.65, 20.63], [-13.83, 0.0, 22.94], [-11.52, 4.91, 22.94], [-11.51, 3.33, 25.29], [-13.83, 1.71, 25.19], [-13.82, 6.11, 26.92], [-11.52, 4.78, 27.69], [-6.91, 2.85, 7.39], [-9.21, 1.51, 6.57], [-9.22, 0.12, 8.99], [-6.91, 4.98, 9.16], [-6.91, 3.28, 11.42], [-9.22, 1.65, 11.42], [-9.22, 0.0, 13.72], [-6.91, 4.91, 13.72], [-6.91, 3.28, 16.02], [-9.22, 1.65, 16.02], [-9.22, 0.0, 18.33], [-6.91, 4.91, 18.33], [-6.91, 3.28, 20.63], [-9.22, 1.65, 20.63], [-9.22, 0.0, 22.94], [-6.91, 4.91, 22.94], [-6.9, 3.37, 25.34], [-9.2, 1.7, 25.2], [-9.2, 6.09, 26.95], [-6.9, 4.8, 27.76], [-2.3, 2.85, 7.39], [-4.61, 1.51, 6.57], [-4.61, 0.12, 8.99], [-2.3, 4.98, 9.16], [-2.3, 3.28, 11.42], [-4.61, 1.65, 11.42], [-4.61, 0.0, 13.72], [-2.3, 4.91, 13.72], [-2.3, 3.28, 16.02], [-4.61, 1.65, 16.02], [-4.61, 0.0, 18.33], [-2.3, 4.91, 18.33], [-2.3, 3.28, 20.63], [-4.61, 1.65, 20.63], [-4.61, 0.0, 22.94], [-2.3, 4.91, 22.94], [-2.3, 3.36, 25.33], [-4.61, 1.71, 25.2], [-4.61, 6.12, 26.96], [-2.3, 4.8, 27.74], [-16.13, 2.85, 7.39], [-18.43, 1.51, 6.57], [-18.43, 0.12, 8.99], [-16.13, 4.98, 9.16], [-16.13, 3.28, 11.42], [0.0, 1.65, 11.42], [0.0, 0.0, 13.72], [-16.13, 4.91, 13.72], [-16.13, 3.28, 16.02], [0.0, 1.65, 16.02], [0.0, 0.0, 18.33], [-16.13, 4.91, 18.33], [-16.13, 3.28, 20.63], [0.0, 1.65, 20.63], [0.0, 0.0, 22.94], [-16.13, 4.91, 22.94], [-16.14, 3.36, 25.33], [-18.43, 1.7, 25.21], [-18.42, 6.1, 26.97], [-16.11, 4.79, 27.74], [-8.37, 6.39, 53.91], [-10.39, 6.39, 52.2], [-8.38, 6.39, 50.49], [-10.36, 6.4, 47.47], [-9.3, 1.48, 45.76], [-7.29, 1.48, 44.05], [-9.33, 1.48, 41.0], [-8.27, 6.4, 39.3], [-9.34, 1.48, 37.59], [-8.21, 6.4, 34.55], [-10.23, 6.4, 32.87], [-8.22, 6.4, 31.14], [-11.45, 1.47, 53.91], [-13.46, 1.48, 52.2], [-11.45, 1.48, 50.49], [-13.43, 1.48, 47.47], [-12.37, 3.12, 45.76], [-10.36, 3.12, 44.05], [-12.41, 3.12, 41.0], [-11.35, 1.48, 39.3], [-12.41, 3.12, 37.59], [-11.29, 1.49, 34.57], [-13.3, 1.49, 32.85], [-11.28, 1.49, 31.15], [-8.37, 3.11, 53.91], [-10.39, 3.12, 52.2], [-8.38, 3.12, 50.49], [-10.36, 3.12, 47.47], [-9.3, 4.76, 45.76], [-7.29, 4.76, 44.05], [-9.33, 4.76, 41.0], [-8.27, 3.12, 39.3], [-9.34, 4.76, 37.59], [-8.21, 3.12, 34.55], [-10.23, 3.12, 32.87], [-8.22, 3.12, 31.15], [-11.45, 4.75, 53.91], [-13.46, 4.75, 52.2], [-11.45, 4.75, 50.49], [-13.43, 4.76, 47.47], [-12.37, 6.4, 45.76], [-10.36, 6.4, 44.05], [-12.41, 6.4, 41.0], [-11.35, 4.76, 39.3], [-12.41, 6.4, 37.59], [-11.29, 4.76, 34.57], [-13.31, 4.76, 32.86], [-11.28, 4.76, 31.2], [-14.52, 6.39, 53.91], [-16.53, 6.39, 52.2], [-14.52, 6.39, 50.49], [-16.5, 6.4, 47.47], [-15.44, 1.48, 45.76], [-13.43, 1.48, 44.05], [-15.48, 1.48, 41.0], [-14.42, 6.4, 39.3], [-15.48, 1.48, 37.59], [-14.37, 6.4, 34.55], [-16.38, 6.4, 32.85], [-14.36, 6.4, 31.14], [-17.59, 1.47, 53.91], [-1.17, 1.48, 52.2], [-17.59, 1.48, 50.49], [-1.14, 1.48, 47.47], [-0.08, 3.12, 45.76], [-16.51, 3.12, 44.05], [-0.12, 3.12, 41.0], [-17.49, 1.48, 39.3], [-0.12, 3.12, 37.59], [-17.43, 1.48, 34.56], [-1.01, 1.48, 32.86], [-17.43, 1.48, 31.13], [-14.52, 3.11, 53.91], [-16.53, 3.12, 52.2], [-14.52, 3.12, 50.49], [-16.5, 3.12, 47.47], [-15.44, 4.76, 45.76], [-13.43, 4.76, 44.05], [-15.48, 4.76, 41.0], [-14.42, 3.12, 39.3], [-15.48, 4.76, 37.59], [-14.37, 3.12, 34.55], [-16.39, 3.12, 32.85], [-14.36, 3.13, 31.14], [-17.59, 4.75, 53.91], [-1.17, 4.75, 52.2], [-17.59, 4.75, 50.49], [-1.14, 4.76, 47.47], [-0.08, 6.4, 45.76], [-16.51, 6.4, 44.05], [-0.12, 6.4, 41.0], [-17.49, 4.76, 39.3], [-0.12, 6.4, 37.59], [-17.43, 4.76, 34.56], [-1.02, 4.76, 32.86], [-17.45, 4.76, 31.16], [-2.23, 6.39, 53.91], [-4.24, 6.39, 52.2], [-2.23, 6.39, 50.49], [-4.21, 6.4, 47.47], [-3.15, 1.48, 45.76], [-1.14, 1.48, 44.05], [-3.19, 1.48, 41.0], [-2.13, 6.4, 39.3], [-3.19, 1.48, 37.59], [-2.07, 6.4, 34.56], [-4.09, 6.4, 32.85], [-2.07, 6.41, 31.16], [-5.3, 1.47, 53.91], [-7.31, 1.48, 52.2], [-5.3, 1.48, 50.49], [-7.29, 1.48, 47.47], [-6.23, 3.12, 45.76], [-4.22, 3.12, 44.05], [-6.26, 3.12, 41.0], [-5.2, 1.48, 39.3], [-6.26, 3.12, 37.59], [-5.15, 1.48, 34.55], [-7.16, 1.49, 32.84], [-5.14, 1.48, 31.13], [-2.23, 3.11, 53.91], [-4.24, 3.12, 52.2], [-2.23, 3.12, 50.49], [-4.21, 3.12, 47.47], [-3.15, 4.76, 45.76], [-1.14, 4.76, 44.05], [-3.19, 4.76, 41.0], [-2.13, 3.12, 39.3], [-3.19, 4.76, 37.59], [-2.07, 3.12, 34.56], [-4.09, 3.12, 32.85], [-2.07, 3.12, 31.16], [-5.3, 4.75, 53.91], [-7.31, 4.75, 52.2], [-5.3, 4.75, 50.49], [-7.29, 4.76, 47.47], [-6.23, 6.4, 45.76], [-4.22, 6.4, 44.05], [-6.26, 6.4, 41.0], [-5.2, 4.76, 39.3], [-6.26, 6.4, 37.59], [-5.14, 4.76, 34.55], [-7.16, 4.76, 32.85], [-5.13, 4.76, 31.15]], "largest_force_eV_per_A": 0.053}, "notes_on_the_results": {"warnings": ["In r²SCAN's narrower gaps the two crystals' bands overlap, so charge that passes between them may make the offsets too small."]}, "run_times": ["structure search with the learned potential PET-MAD and D3 (224 atoms): 220 s on 16 vCPUs (Intel Xeon).", "r²SCAN+rVV10 potentials and edges of a bulk crystal in our DFT code, 2 runs (3 to 4 atoms): 4 to 5 s each on 16 vCPUs (AMD EPYC).", "HSE06 band edges of a bulk crystal in our DFT code, 2 runs (3 to 4 atoms): 8 to 15 s each on 16 vCPUs (AMD EPYC, Intel Xeon).", "r²SCAN+rVV10 relaxation of a slab in our DFT code, 2 runs (224 atoms): 617 to 707 s each on 60 vCPUs (Intel Xeon).", "r²SCAN+rVV10 single point of a slab in our DFT code, 2 runs (224 atoms): 264 to 322 s each on 60 vCPUs (Intel Xeon).", "r²SCAN+rVV10 relaxation of a slab in our DFT code, 3 runs (80 to 144 atoms): 289 to 525 s each on 16 vCPUs (Intel Xeon).", "r²SCAN+rVV10 single point of a slab in our DFT code, 3 runs (80 to 144 atoms): 130 to 260 s each on 16 vCPUs (Intel Xeon)."]}